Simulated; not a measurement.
{"formula": "FeIrS4", "space_group": "P2_1/c", "property": "orbital make-up of the electronic states", "method": {"name": "r²SCAN, with Löwdin's projections of the states", "program": "our DFT code", "known_error": "In our tests on 61 crystals, our DFT code and VASP agreed within 0.05 eV on a centre and 1 point on a share nine times in ten, but another choice of orbitals often changes a share by 10 to 60% of itself, and typically moves a centre by 0.1 eV, or by 0.3 for an early metal's d and 0.7 for a metal's p."}, "notes": ["Our DFT code projects the states on free atoms' orbitals, made orthogonal by Löwdin's method, and our own script averages over energy, so counts and shares are approximate.", "A shell's centre is the mean energy of the middle 80% of its filled states, over all its element's atoms, and its marks are the means around their 10% and 90% points. Its count includes its share of the bonds, so a formally empty shell has one too.", "Energies are from the Fermi level, and states are counted down to −12 eV, or −17 for S 3p. A shell may have gaps between its marks, so its centre is a mean and needn't be a level. Weight in a distant band can pull a mark far out, and the centre too.", "Densities of states are of both spins, and are converged to about 5%, except beside narrow peaks and in dips. Those at the Fermi level are averaged over about 0.1 eV, so beside a steep edge they take in its tail.", "The rest of the states lies in shells that aren't named, such as most elements' outer s, or in no orbital, as between the atoms. Most metals' empty p shells aren't projected on, so their neighbours' counts and shares take in part of that weight.", "These states are calculated without spin–orbit coupling, which would split Ir 5d.", "The remaining notes are on the crystal's structure and ground state.", "Without a U, r²SCAN can turn an insulating sulfide or selenide with moments into a metal, as r²SCAN did GaV₄S₈ in our tests, though most such metals had no gap in HSE06 either."], "caution": "The crystal's structure or ground state is in some doubt; see the notes after the results.", "structure": {"cell": {"a": 5.554, "b": 5.546, "c": 5.556, "beta": 90.54}, "sites": [["Fe", "2a", 0, 0, 0], ["Ir", "2d", 0.5, 0, 0.5], ["S", "4e", 0.1121, 0.1261, 0.626], ["S", "4e", 0.3655, 0.6177, 0.6178]], "relaxed_in": "r²SCAN", "starting_structure": "a guess, made by putting other elements into a structure that a learned potential had relaxed, and scaling its cell"}, "values": {"filled_shells": {"Fe 3d": {"electrons_per_atom": 6.9, "centre_eV": -2.59, "lower_mark_eV": -5.6, "upper_mark_eV": -1.5}, "Ir 5d": {"electrons_per_atom": 7.5, "centre_eV": -4.61, "lower_mark_eV": -7.9, "upper_mark_eV": -2.7}, "S 3p": {"electrons_per_atom": 4.3, "centre_eV": -5.92, "lower_mark_eV": -8.8, "upper_mark_eV": -2.8}}, "states_at_the_fermi_level_per_eV_per_atom": 0.54, "mean_states_per_eV_per_atom_in_ranges_from_the_fermi_level": {"−1.5 to 0 eV": 0.11, "−0.3 to 0 eV": 0.35, "0 to 0.3 eV": 0.72, "0 to 1.5 eV": 0.75}, "shares_at_the_fermi_level_percent": {"S 3p": 42, "Fe 3d": 34, "Ir 5d": 12, "the rest": 11}, "states_at_the_fermi_level_per_eV_per_atom_of_its_element": {"Fe 3d": 1.11, "Ir 5d": 0.38, "S 3p": 0.34}}, "ground_state": {"method": "r²SCAN", "program": "our DFT code", "energy_above_hull_meV_per_atom": 82, "magnetic_order": "ferromagnetic", "kind_of_order_is_decided_in_this_method": false}, "notes_on_the_results": {"notes": ["Within 1.5 eV of the Fermi level the density of states, per eV and atom and averaged over about 0.1 eV, is highest (0.95) at +0.35 eV. Within 1.5 eV of the Fermi level it is lowest (0.017) at −1.30 eV.", "The remaining notes are on the crystal's structure and ground state.", "The magnetic order is undecided, since the lowest states are too close to rank with confidence. DFT often gives a metal weak moments that the real one lacks, so this one's may not be real."]}, "run_times": {"this_property": ["Our DFT code, r²SCAN single point with density of states (12 atoms, 7×7×7 k-mesh, 12×12×12 k-mesh for the density of states, spin-polarised): 90 s on 16 vCPUs (AMD EPYC)."]}}